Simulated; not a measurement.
{"formula": "Fr5OsO6", "space_group": "C2/m", "property": "relaxed structure and formation energy", "method": {"name": "r²SCAN", "program": "our DFT code", "known_error": "On oxides and halides in our tests, it missed measured formation enthalpies by 0.07 eV per atom and volumes by 1% on average."}, "notes": ["A learned potential took the relaxation's first steps, and DFT finished it. No distortion of lower symmetry was looked for, except any that an order of spins or orbitals brings, so the crystal may be unstable against one.", "The values with spin–orbit coupling rest on a further run, with no atom moved and the spins started along c. All the others leave it out. In our tests on six compounds, our DFT code and VASP differed by 0.01 eV per atom on average in the coupling's effect on the formation energy.", "The hull is built from a list of measured and predicted phases of these elements, in the same method. Most of those were relaxed by a learned potential and then loosely by DFT, which in a few left the potential's cell as it was.", "A label such as Fr1 counts that element's sites, in the structure's order.", "The formation energy is relative to bcc Fr (a calculated form, as the solid has never been made), hcp Os and O₂ molecules.", "Our list of phases has no other structure of this formula, so none was compared.", "Nearly all the compounds of Fr from which the hull is built are copies of like elements' compounds, so a missing competing phase is likelier than usual.", "Francium has no stable isotope, so this crystal is radioactive.", "The magnetic orders were compared without spin–orbit coupling, which is strong on Os, and can change which is lowest.", "r²SCAN can choose the wrong magnetic order, or give one to a crystal that really has none."], "caution": "Some of these results are doubtful; see the notes after them.", "structure": {"cell": {"a": 7.086, "b": 12.4, "c": 6.827, "beta": 109.81}, "sites": [["Fr", "2a", 0, 0, 0], ["Fr", "4g", 0, 0.34, 0], ["Fr", "4h", 0, 0.1679, 0.5], ["Os", "2d", 0, 0.5, 0.5], ["O", "4i", 0.3376, 0, 0.6796], ["O", "8j", 0.1666, 0.3922, 0.6692]], "relaxed_in": "r²SCAN", "before_relaxation": {"source": "a guess, made by putting other elements into another crystal's structure, with its cell estimated from like compounds, by learned potentials and a fit to DFT's volumes", "space_group": "C2/m", "cell": {"a": 7.126, "b": 12.316, "c": 6.882, "beta": 110.39}, "sites": [["Fr", "2a", 0, 0, 0], ["Fr", "4g", 0, 0.3372, 0], ["Fr", "4h", 0, 0.1673, 0.5], ["Os", "2d", 0, 0.5, 0.5], ["O", "4i", 0.3355, 0, 0.6759], ["O", "8j", 0.1698, 0.3887, 0.6756]]}}, "values": {"formation_energy_eV_per_atom": -1.386, "energy_above_hull_meV_per_atom": 11, "band_gap_eV": 0.13, "gap_is_direct": false, "least_direct_gap_eV": 0.23, "density_g_per_cm3": 8.25, "volume_Å3_per_atom": 23.51, "magnetic_order": "ferromagnetic", "kind_of_order_is_decided_in_this_method": true, "net_moment_μB_per_formula_unit": 1.0, "formation_energy_with_spin_orbit_eV_per_atom": -1.399, "band_gap_with_spin_orbit_eV": 0.14, "dimensions_of_bonding": 3, "is_polar": false, "nearest_neighbours_Å": {"Os–O": 1.89, "Fr–O": 2.89}, "neighbours": {"Fr1": "6 O (4 at 2.98 and 2 at 3.75 Å) [4 more O at 4.44 to 4.46 Å]", "Fr2": "6 O (2 at 2.89, 2 at 2.95 and 2 at 3.92 Å) [4 more O at 4.36 to 4.40 Å]", "Fr3": "6 O (2 at 3.05 and 4 at 3.09 Å)", "Os": "6 O (4 at 1.89 and 2 at 1.95 Å) [OsO₆ octahedron]", "O1": "1 Os at 1.95 Å and 5 Fr (2 at 2.89, 2 at 3.09 and 1 at 3.75 Å)", "O2": "1 Os at 1.89 Å and 5 Fr (4 at 2.95 to 3.09 and 1 at 3.92 Å)"}, "shortest_distances_of_other_pairs_Å": {"Fr–Os": 3.95, "Fr–Fr": 3.97}, "lowest_mixture_of_other_formulas": [{"formula": "Fr3OsO5", "space_group": "P3_121", "share_of_atoms": 0.75, "formation_energy_eV_per_atom": -1.511, "structure_is_by_analogy": true}, {"formula": "Fr2O", "space_group": "R-3m", "share_of_atoms": 0.25, "formation_energy_eV_per_atom": -1.058, "structure_is_by_analogy": true}], "energy_above_that_mixture_meV_per_atom": 11}, "notes_on_the_results": {"notes": ["The relaxed crystal is itself among the listed phases, one built by analogy with a form of Na₅OsO₆.", "A distortion to a lower symmetry strains the crystal by up to 0.6% and shifts atoms by up to 0.02 Å, which is averaged out in the structure that is given. Before that averaging, Os has 6 O (2 at 1.86, 2 at 1.93 and 2 at 1.95 Å).", "The band gap is indirect, from the zone-boundary point k = (0.5, 0.5, 0) to a point near k = (0.24, 0.94, −0.23). Both edges of the gap belong to the majority spin. The least direct gap within one spin lies at a point near k = (0.27, 0.27, −0.3). Here k is in the reciprocal axes of the conventional cell.", "Spin–orbit coupling changes the gap by at most a third, and on average narrows the direct gaps by under a third of the least one, so the bands are taken not to be inverted by it.", "Without a U, the gap in r²SCAN of a compound with moments on an open d shell can be several times too narrow."]}, "run_times": {"relaxation_and_ground_state": ["The learned potential PET-MAD, first guess at the structure, which DFT may not use (12 atoms): 8 s on 4 vCPUs (AMD EPYC).", "Our DFT code, r²SCAN single point, 5 runs (12 atoms): from 27 s (80 k-points, light settings) to 7.0 min (36 k-points, spin-polarised) on 4 vCPUs (Intel Xeon), summing to 12 min.", "Our DFT code, r²SCAN single point, 12 runs (spin-polarised): from 15 s (12 atoms, 100 k-points, light settings) to 5.0 min (24 atoms, 160 k-points) on 16 vCPUs, summing to 18 min.", "Our DFT code, r²SCAN relaxation, 2 runs (spin-polarised): 3.5 min (12 atoms, 135 k-points, 7 steps) and 10 min (24 atoms, 72 k-points, 10 steps) on 16 vCPUs (Intel Xeon).", "Our DFT code, r²SCAN single point with band energies, 4 runs (12 atoms, spin-polarised): from 53 s (150 k-points, bands at 15 k-points) to 1.7 min (150 k-points, bands at 261 k-points) on 16 vCPUs (Intel Xeon), summing to 5.0 min.", "Our DFT code, r²SCAN+SOC single point with band energies, 2 runs (12 atoms, 48 k-points): 3.8 min (bands at 19 k-points) and 16 min (with a search for the band edges over many further k-points) on 16 vCPUs (Intel Xeon).", "Together these used 16 vCPU-hours."]}}